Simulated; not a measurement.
{"formula": "LiTlP2O7", "space_group": "P2_1", "property": "orbital make-up of the electronic states", "method": {"name": "r²SCAN, with Löwdin's projections of the states", "program": "our DFT code", "known_error": "In our tests on 61 crystals, our DFT code and VASP agreed within 0.05 eV on a centre and 1 point on a share nine times in ten, but another choice of orbitals often changes a share by 10 to 60% of itself, and typically moves a centre by 0.1 eV, or by 0.3 for an early metal's d and 0.7 for a metal's p."}, "notes": ["Our DFT code projects the states on free atoms' orbitals, made orthogonal by Löwdin's method, and our own script averages over energy, so counts and shares are approximate.", "A shell's centre is the mean energy of the middle 80% of its filled states, over all its element's atoms, and its marks are the means around their 10% and 90% points. Its count includes its share of the bonds, so a formally empty shell has one too.", "What a shell has below the lowest energy that is counted, as in the 2s bands of N, O and F, is left out, so its count can be short.", "Energies are from the valence-band top, and states are counted down to −12 eV, or −17 for Tl 6s. A shell may have gaps between its marks, so its centre is a mean and needn't be a level. Weight in a distant band can pull a mark far out, and the centre too.", "The shares of the highest filled and the lowest empty state are means over any states that are degenerate with them. Those within 0.3 eV can differ, since a flatter band nearby can outweigh that state.", "The rest of the states lies in shells that aren't named, such as most elements' outer s, or in no orbital, as between the atoms. Most metals' empty p shells aren't projected on, so their neighbours' counts and shares take in part of that weight.", "These states are calculated without spin–orbit coupling, which would split Tl 6p.", "The remaining notes are on the crystal's structure and ground state.", "The gap in r²SCAN is typically 20 to 30% too narrow, by our tests."], "structure": {"cell": {"a": 4.908, "b": 8.637, "c": 7.219, "beta": 110}, "sites": [["Li", "2a", 0.1867, 0, 0.1589], ["Tl", "2a", 0.2149, 0.3543, 0.2385], ["P", "2a", 0.1887, 0.0644, 0.5753], ["P", "2a", 0.4103, 0.6737, 0.0384], ["O", "2a", 0.0962, 0.5528, 0.3865], ["O", "2a", 0.1503, 0.1347, 0.3744], ["O", "2a", 0.2283, 0.5268, 0.0057], ["O", "2a", 0.227, 0.8207, 0.0046], ["O", "2a", 0.3321, 0.9063, 0.5943], ["O", "2a", 0.383, 0.1687, 0.0772], ["O", "2a", 0.3974, 0.184, 0.7308]], "relaxed_in": "r²SCAN", "starting_structure": "a guess, made by putting other elements into another crystal's structure, and relaxing or resizing it with learned potentials"}, "values": {"filled_shells": {"Tl 6s": {"electrons_per_atom": 0.7, "centre_eV": -6.05, "lower_mark_eV": -7.8, "upper_mark_eV": -2.2}, "Tl 6p": {"electrons_per_atom": 0.7, "centre_eV": -4.28, "lower_mark_eV": -6.6, "upper_mark_eV": -1.6}, "P 3p": {"electrons_per_atom": 1.1, "centre_eV": -5.12, "lower_mark_eV": -9.2, "upper_mark_eV": -2.3}, "O 2p": {"electrons_per_atom": 5.0, "centre_eV": -2.66, "lower_mark_eV": -6.8, "upper_mark_eV": -0.4}}, "shares_within_0.3_eV_of_the_valence_band_top_percent": {"O 2p": 97, "the rest": 3}, "shares_within_0.3_eV_of_the_conduction_band_bottom_percent": {"Tl 6s": 46, "O 2p": 25, "P 3p": 1, "Tl 6p": 1, "the rest": 26}, "shares_of_the_highest_filled_state_percent": {"O 2p": 96, "the rest": 4}, "shares_of_the_lowest_empty_state_percent": {"Tl 6s": 44, "O 2p": 23, "P 3p": 1, "the rest": 31}}, "ground_state": {"method": "r²SCAN", "program": "our DFT code", "energy_above_hull_meV_per_atom": 0, "magnetic_order": "none"}, "run_times": {"this_property": ["Our DFT code, r²SCAN single point with density of states (22 atoms, 72 k-points, 672-point k-mesh for the density of states): 1.8 min on 16 vCPUs (Intel Xeon)."]}}